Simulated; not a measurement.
{"material": "Fm-3m TbAs(100) on P2₁3 RuSi(100)", "family": "metals on semiconductors and insulators", "design": {"substrate": "RuSi", "film": "TbAs", "fit": 1}, "method": "One abrupt interface between two stoichiometric slabs in vacuum, at 0 K, with the film strained to the substrate. Indices are on the axes of each space group's standard setting. Each crystal was relaxed beforehand in r²SCAN+rVV10 in VASP. The learned potential PET-MAD ranked its faces and endings, and with D3 chose the arrangement, and but for magnetic metals and some other magnets set the film's thinning and inner displacements and each slab's far face, which DFT holds as they are. r²SCAN+rVV10 in our DFT code (PAW, 480 eV, dipole correction) relaxed up to 6 Å on each side of the interface, and the same atoms of each slab alone, for up to three pairs of endings. The values are those of the pair with the highest work of separation less the cost of its two cuts, which is the potential's less what the bare slabs gain in DFT. Band edges are those of the unstrained bulk crystals in HSE06, plus any spin–orbit shift from r²SCAN in VASP, lined up by the atoms' potentials in each slab's middle, and followed to the interface along any field there.", "check_against_measurements": {"summary": "The barriers were compared with published measurements on 249 pairs, whatever face was measured and with a pair's two barriers related by its measured gap, and were 0.45 eV off for electrons and 0.53 for holes (root mean square), with the largest misses on wide gaps. Their differences between two substrates under one metal beat predicting none, though for electrons only narrowly without the gaps of over 5 eV, but those between two metals on one substrate didn't: they were 0.44 eV off against 0.38, though 70% of those measured at 0.2 eV or more had the right sign. The works were compared with those of 62 pairs, mostly from liquid drops on ceramics or glass and then raised by 28% (the median by which the solid metals' calculated surface energies exceed their liquids' measured surface tensions), and were 0.76 J/m² too high on average, most of all on nitrides, SiC and diamond, and their differences were worse than predicting none (1.04 against 0.54 J/m²). The dipole is unchecked. Where two metals' barriers were calculated to differ by 0.65 eV or more, the measured difference was typically a third of that, so a ranking of metals is the calculation's, and may not hold in real contacts. The 25 electron barriers that were calculated at 0.6 eV or less, with 1.5 eV or more for holes, were 0.5 eV too low on average. About a fifth of the library was added after this comparison: most of its magnets, ordered alloys and semimetals, every crystal of over 24 atoms, and those with Pr, Nd or a noble gas. Eleven electron barriers with those metals, seven of them Cr's, were then 0.77 eV off, or 0.43 without Cr on BN, which was 2.2 eV too low. Three more were stopped unfinished.", "properties": {"electron barrier": {"bar": "missed, with an error in a change of substrate of 0.63 eV, against a bar of 0.40 and 1.31 for predicting no change", "least_change_taken_as_resolved": "0.65 eV"}, "hole barrier": {"bar": "missed, with an error in a change of substrate of 0.80 eV, against a bar of 0.40 and 1.71 for predicting no change", "least_change_taken_as_resolved": "0.8 eV"}}, "failed": {"a barrier's change between two metals on one substrate": "an error of 0.44 eV, against a bar of 0.40 and 0.38 for predicting no change", "work of separation": "an error in a change of 1.04 J/m², against a bar of 0.45 and 0.54 for predicting no change"}}, "known_limit": "Against measurements of liquid metals on crystals with a gap, this method's works of separation did worse than predicting no change. They are those of ideal, clean faces, and can be many times the measured ones, above all on diamond, SiC and nitrides. Where our DFT code holds a lanthanide's 4f shell in the core, it uses pslibrary's PAW files with an added f projector. That projector was set by agreement with VASP, so a repeat in VASP isn't wholly independent.", "warnings": ["The 4f electrons of Tb are held in the core, as for a trivalent atom, by pslibrary's PAW files with an added f projector that was set by agreement with VASP.", "Nothing tests how far the two crystals would react in time, or whether this interface could be grown. Other faces, endings or oxygen contents can give very different values."], "caution": "Some of these results are doubtful; see the notes after them.", "substrate": {"formula": "RuSi", "space_group": "P2_13", "lattice_lengths_A": [4.701, 4.701, 4.701], "face": "(100)", "cells_in_the_ending": 1, "outer_planes_before_relaxing": "RuSi, RuSi at 1.1 Å, RuSi at 2.4 Å", "on_the_relaxed_bare_face": "each element's outermost atom lies at a depth of 0.0 Å for Ru and 0.0 Å for Si", "hse06_gap_eV": 0.7, "r2scan_rvv10_gap_without_spin_orbit_coupling_eV": 0.3, "spin_orbit_coupling_included": true, "bare_ionisation_energy_eV": 4.97, "bare_electron_affinity_eV": 4.27}, "film": {"formula": "TbAs", "space_group": "Fm-3m", "lattice_lengths_A": [5.824, 5.824, 5.824], "face": "(100)", "cells_in_the_ending": 1, "outer_planes_before_relaxing": "TbAs, TbAs at 2.9 Å", "on_the_relaxed_bare_face": "each element's outermost atom lies at a depth of 0.0 Å for As and 0.1 Å for Tb", "note": "The lattice lengths are the unstrained crystal's, and the bare levels the strained film's.", "bare_work_function_eV": 4.03}, "fit": "5 cells of TbAs(100) on 4 of RuSi(100), with [031] along [010], in 88.4 Å² and 200 atoms; the film is strained by +2.1% and +2.1% in the plane and −0.4% along its normal", "values": {"electron_barrier_eV": 0.43, "hole_barrier_eV": 0.26, "work_of_separation_J_per_m2": 1.99, "shortest_distance_across_A": 2.43, "interface_dipole_eV": -0.67}, "standard_errors": {"electron_barrier_eV": 0.2, "hole_barrier_eV": 0.2, "interface_dipole_eV": 0.2}, "definitions": {"electron_barrier_eV": "The substrate's conduction edge less the Fermi level.", "hole_barrier_eV": "The Fermi level less the substrate's valence edge.", "work_of_separation_J_per_m2": "The energy to part the interface into two relaxed slabs, with the film still strained.", "shortest_distance_across_A": "The shortest distance between an atom of the substrate and one of the film.", "interface_dipole_eV": "How far joining raises the film's levels against the substrate's, from where a common vacuum level puts them.", "standard_errors": "Rough allowances for tied endings, a field in a slab, charge in r²SCAN's bands or a semimetal's gap on the k-mesh. They aren't statistical, and leave out the method's own error."}, "search": ["the learned potential PET-MAD, with D3's dispersion, relaxed 32 placings, and has a work of separation of 2.07 J/m² for this one", "RuSi ends, before relaxing and in one cell of its face, in RuSi, RuSi at 1.1 Å, RuSi at 2.4 Å", "TbAs ends, before relaxing and in one cell of its face, in TbAs, TbAs at 2.9 Å", "the potential has no spin, and was given Y in place of Tb"], "other_endings": [], "bonding": "shortest distance across 2.43 Å (As–Ru, the film's atom first); contacts within 1.17 times their covalent radii and 0.7 Å of both atoms' shortest: As–Ru 6.8 per nm² at 2.43–2.84 Å, As–Si 1.1 per nm² at 2.45 Å, Tb–Ru 9.0 per nm² at 2.48–3.64 Å, Tb–Si 6.8 per nm² at 2.80–3.17 Å", "structure": {"cell_A": [[9.402, 0.0, 0.0], [0.0, 9.402, 0.0], [0.0, 0.0, 46.08]], "symbols": "Ru Si Si Ru Ru Si Si Ru Ru Si Si Ru Ru Si Si Ru Ru Si Si Ru Ru Si Si Ru Ru Si Si Ru Ru Si Si Ru Ru Si Si Ru Ru Si Si Ru Ru Si Si Ru Ru Si Si Ru Ru Si Si Ru Ru Si Si Ru Ru Si Si Ru Ru Si Si Ru Ru Si Si Ru Ru Si Si Ru Ru Si Si Ru Ru Si Si Ru Ru Si Si Ru Ru Si Si Ru Ru Si Si Ru Ru Si Si Ru Ru Si Si Ru Ru Si Si Ru Ru Si Si Ru Ru Si Si Ru Ru Si Si Ru Ru Si Si Ru Ru Si Si Ru Ru Si Si Ru Ru Si Si Ru Ru Si Si Ru Ru Si Si Ru Ru Si Si Ru Ru Si Si Ru Ru Si Si Ru Ru Si Si Ru Ru Si Si Ru Tb As Tb As Tb As Tb As Tb As Tb As Tb As Tb As Tb As Tb As Tb As Tb As Tb As Tb As Tb As Tb As Tb As Tb As Tb As Tb As", "substrate_atoms": 160, "positions_from_the_learned_potential_A": [[0.49, 2.01, 6.65], [2.88, 2.8, 6.69], [0.42, 4.34, 7.38], [2.85, 0.48, 7.54], [1.84, 2.91, 8.87], [4.28, 1.94, 8.88], [1.95, 0.43, 9.75], [4.15, 4.15, 9.89], [0.55, 1.79, 11.11], [2.77, 2.77, 11.26], [0.41, 4.29, 12.08], [2.92, 0.56, 12.23], [1.79, 2.92, 13.45], [4.29, 1.94, 13.61], [1.94, 0.41, 14.43], [4.14, 4.14, 14.58], [0.56, 1.79, 15.8], [2.76, 2.76, 15.96], [0.41, 4.29, 16.78], [2.92, 0.56, 16.93], [1.79, 2.92, 18.15], [4.29, 1.94, 18.31], [1.94, 0.41, 19.13], [4.14, 4.14, 19.28], [0.56, 1.79, 20.51], [2.76, 2.76, 20.66], [0.41, 4.29, 21.48], [2.92, 0.56, 21.63], [1.79, 2.92, 22.86], [4.29, 1.94, 23.01], [1.95, 0.42, 23.82], [4.14, 4.14, 23.96], [0.57, 1.79, 25.19], [2.76, 2.77, 25.35], [0.41, 4.27, 26.18], [2.91, 0.58, 26.36], [1.76, 2.89, 27.57], [4.24, 1.98, 27.8], [1.65, 0.53, 28.42], [4.11, 4.3, 28.61], [0.49, 6.71, 6.65], [2.88, 7.5, 6.69], [0.42, 9.04, 7.38], [2.85, 5.18, 7.54], [1.84, 7.62, 8.87], [4.28, 6.64, 8.88], [1.95, 5.13, 9.75], [4.15, 8.85, 9.89], [0.55, 6.49, 11.11], [2.77, 7.47, 11.26], [0.41, 8.99, 12.08], [2.92, 5.27, 12.23], [1.79, 7.62, 13.45], [4.29, 6.64, 13.61], [1.94, 5.11, 14.43], [4.14, 8.84, 14.58], [0.56, 6.49, 15.8], [2.76, 7.46, 15.96], [0.41, 8.99, 16.78], [2.92, 5.27, 16.93], [1.79, 7.62, 18.15], [4.29, 6.64, 18.31], [1.94, 5.11, 19.13], [4.14, 8.84, 19.28], [0.56, 6.49, 20.51], [2.76, 7.46, 20.66], [0.41, 8.99, 21.48], [2.92, 5.27, 21.63], [1.79, 7.62, 22.86], [4.29, 6.64, 23.01], [1.93, 5.12, 23.82], [4.14, 8.85, 24.0], [0.58, 6.5, 25.2], [2.79, 7.46, 25.36], [0.52, 8.96, 26.08], [2.88, 5.23, 26.23], [1.89, 7.51, 27.57], [4.21, 6.61, 27.75], [1.76, 5.2, 28.38], [4.26, 8.99, 28.72], [5.19, 2.01, 6.65], [7.59, 2.8, 6.69], [5.12, 4.34, 7.38], [7.55, 0.48, 7.54], [6.54, 2.91, 8.87], [8.98, 1.94, 8.88], [6.65, 0.43, 9.75], [8.85, 4.15, 9.89], [5.25, 1.79, 11.11], [7.47, 2.77, 11.26], [5.11, 4.29, 12.08], [7.62, 0.56, 12.23], [6.49, 2.92, 13.45], [8.99, 1.94, 13.61], [6.64, 0.41, 14.43], [8.84, 4.14, 14.58], [5.27, 1.79, 15.8], [7.46, 2.76, 15.96], [5.11, 4.29, 16.78], [7.62, 0.56, 16.93], [6.49, 2.92, 18.15], [8.99, 1.94, 18.31], [6.64, 0.41, 19.13], [8.84, 4.14, 19.28], [5.27, 1.79, 20.51], [7.46, 2.76, 20.66], [5.11, 4.29, 21.48], [7.62, 0.56, 21.63], [6.49, 2.92, 22.86], [8.99, 1.94, 23.01], [6.61, 0.42, 23.82], [8.85, 4.14, 23.96], [5.23, 1.82, 25.22], [7.43, 2.82, 25.33], [5.07, 4.22, 26.18], [7.53, 0.59, 26.15], [6.52, 2.81, 27.58], [8.94, 1.99, 27.7], [6.57, 0.46, 28.32], [8.76, 4.33, 28.73], [5.19, 6.71, 6.65], [7.59, 7.5, 6.69], [5.12, 9.04, 7.38], [7.55, 5.18, 7.54], [6.54, 7.62, 8.87], [8.98, 6.64, 8.88], [6.65, 5.13, 9.75], [8.85, 8.85, 9.89], [5.25, 6.49, 11.11], [7.47, 7.47, 11.26], [5.11, 8.99, 12.08], [7.62, 5.27, 12.23], [6.49, 7.62, 13.45], [8.99, 6.64, 13.61], [6.64, 5.11, 14.43], [8.84, 8.84, 14.58], [5.27, 6.49, 15.8], [7.46, 7.46, 15.96], [5.11, 8.99, 16.78], [7.62, 5.27, 16.93], [6.49, 7.62, 18.15], [8.99, 6.64, 18.31], [6.64, 5.11, 19.13], [8.84, 8.84, 19.28], [5.27, 6.49, 20.51], [7.46, 7.46, 20.66], [5.11, 8.99, 21.48], [7.62, 5.27, 21.63], [6.49, 7.62, 22.86], [8.99, 6.64, 23.01], [6.63, 5.12, 23.82], [8.85, 8.83, 23.95], [5.26, 6.47, 25.22], [7.45, 7.5, 25.36], [5.11, 8.98, 26.22], [7.62, 5.27, 26.25], [6.45, 7.52, 27.63], [9.03, 6.58, 27.75], [6.38, 5.15, 28.21], [8.89, 8.92, 28.21], [2.35, 0.44, 39.29], [3.29, 7.02, 39.43], [3.29, 7.02, 36.51], [2.35, 0.44, 36.48], [2.37, 0.43, 33.6], [5.2, 1.39, 33.62], [3.17, 6.87, 30.67], [2.55, 0.37, 30.69], [4.23, 4.2, 39.29], [5.17, 1.38, 39.43], [5.17, 1.38, 36.51], [4.23, 4.2, 36.48], [4.2, 4.21, 33.69], [7.03, 5.19, 33.71], [5.25, 1.63, 30.72], [4.22, 4.23, 31.01], [7.99, 2.32, 39.29], [8.93, 8.9, 39.43], [8.93, 8.9, 36.51], [7.99, 2.32, 36.48], [8.02, 2.35, 33.59], [1.41, 3.23, 33.62], [8.92, 8.93, 30.72], [8.06, 2.52, 30.67], [0.47, 6.08, 39.29], [1.41, 3.26, 39.43], [1.41, 3.26, 36.51], [0.47, 6.08, 36.48], [0.46, 6.04, 33.6], [3.26, 7.03, 33.6], [1.53, 3.15, 30.66], [0.36, 5.89, 30.71], [6.11, 7.96, 39.29], [7.05, 5.14, 39.43], [7.05, 5.14, 36.51], [6.11, 7.96, 36.48], [6.08, 8.01, 33.59], [8.92, 8.9, 33.6], [6.92, 5.22, 30.94], [5.99, 8.02, 30.42]], "relaxed_positions_A": [[0.49, 2.01, 6.65], [2.88, 2.8, 6.69], [0.42, 4.34, 7.38], [2.85, 0.48, 7.54], [1.84, 2.91, 8.87], [4.28, 1.94, 8.88], [1.95, 0.43, 9.75], [4.15, 4.15, 9.89], [0.55, 1.79, 11.11], [2.77, 2.77, 11.26], [0.41, 4.29, 12.08], [2.92, 0.56, 12.23], [1.79, 2.92, 13.45], [4.29, 1.94, 13.61], [1.94, 0.41, 14.43], [4.14, 4.14, 14.58], [0.56, 1.79, 15.8], [2.76, 2.76, 15.96], [0.41, 4.29, 16.78], [2.92, 0.56, 16.93], [1.79, 2.92, 18.15], [4.29, 1.94, 18.31], [1.94, 0.41, 19.13], [4.14, 4.14, 19.28], [0.56, 1.79, 20.51], [2.76, 2.76, 20.66], [0.41, 4.29, 21.48], [2.92, 0.56, 21.63], [1.79, 2.92, 22.86], [4.29, 1.94, 23.01], [1.95, 0.42, 23.84], [4.14, 4.13, 23.96], [0.56, 1.79, 25.2], [2.76, 2.78, 25.38], [0.42, 4.28, 26.19], [2.91, 0.57, 26.34], [1.75, 2.87, 27.58], [4.22, 1.95, 27.84], [1.66, 0.48, 28.42], [4.12, 4.28, 28.65], [0.49, 6.71, 6.65], [2.88, 7.5, 6.69], [0.42, 9.04, 7.38], [2.85, 5.18, 7.54], [1.84, 7.62, 8.87], [4.28, 6.64, 8.88], [1.95, 5.13, 9.75], [4.15, 8.85, 9.89], [0.55, 6.49, 11.11], [2.77, 7.47, 11.26], [0.41, 8.99, 12.08], [2.92, 5.27, 12.23], [1.79, 7.62, 13.45], [4.29, 6.64, 13.61], [1.94, 5.11, 14.43], [4.14, 8.84, 14.58], [0.56, 6.49, 15.8], [2.76, 7.46, 15.96], [0.41, 8.99, 16.78], [2.92, 5.27, 16.93], [1.79, 7.62, 18.15], [4.29, 6.64, 18.31], [1.94, 5.11, 19.13], [4.14, 8.84, 19.28], [0.56, 6.49, 20.51], [2.76, 7.46, 20.66], [0.41, 8.99, 21.48], [2.92, 5.27, 21.63], [1.79, 7.62, 22.86], [4.29, 6.64, 23.01], [1.94, 5.11, 23.84], [4.13, 8.83, 23.99], [0.56, 6.49, 25.19], [2.77, 7.47, 25.37], [0.5, 8.98, 26.13], [2.89, 5.23, 26.24], [1.84, 7.5, 27.56], [4.19, 6.59, 27.79], [1.78, 5.16, 28.41], [4.23, 8.95, 28.75], [5.19, 2.01, 6.65], [7.59, 2.8, 6.69], [5.12, 4.34, 7.38], [7.55, 0.48, 7.54], [6.54, 2.91, 8.87], [8.98, 1.94, 8.88], [6.65, 0.43, 9.75], [8.85, 4.15, 9.89], [5.25, 1.79, 11.11], [7.47, 2.77, 11.26], [5.11, 4.29, 12.08], [7.62, 0.56, 12.23], [6.49, 2.92, 13.45], [8.99, 1.94, 13.61], [6.64, 0.41, 14.43], [8.84, 4.14, 14.58], [5.27, 1.79, 15.8], [7.46, 2.76, 15.96], [5.11, 4.29, 16.78], [7.62, 0.56, 16.93], [6.49, 2.92, 18.15], [8.99, 1.94, 18.31], [6.64, 0.41, 19.13], [8.84, 4.14, 19.28], [5.27, 1.79, 20.51], [7.46, 2.76, 20.66], [5.11, 4.29, 21.48], [7.62, 0.56, 21.63], [6.49, 2.92, 22.86], [8.99, 1.94, 23.01], [6.62, 0.41, 23.83], [8.85, 4.14, 23.97], [5.23, 1.79, 25.19], [7.42, 2.81, 25.34], [5.1, 4.26, 26.18], [7.57, 0.6, 26.18], [6.48, 2.82, 27.54], [8.96, 1.97, 27.77], [6.5, 0.47, 28.31], [8.73, 4.28, 28.78], [5.19, 6.71, 6.65], [7.59, 7.5, 6.69], [5.12, 9.04, 7.38], [7.55, 5.18, 7.54], [6.54, 7.62, 8.87], [8.98, 6.64, 8.88], [6.65, 5.13, 9.75], [8.85, 8.85, 9.89], [5.25, 6.49, 11.11], [7.47, 7.47, 11.26], [5.11, 8.99, 12.08], [7.62, 5.27, 12.23], [6.49, 7.62, 13.45], [8.99, 6.64, 13.61], [6.64, 5.11, 14.43], [8.84, 8.84, 14.58], [5.27, 6.49, 15.8], [7.46, 7.46, 15.96], [5.11, 8.99, 16.78], [7.62, 5.27, 16.93], [6.49, 7.62, 18.15], [8.99, 6.64, 18.31], [6.64, 5.11, 19.13], [8.84, 8.84, 19.28], [5.27, 6.49, 20.51], [7.46, 7.46, 20.66], [5.11, 8.99, 21.48], [7.62, 5.27, 21.63], [6.49, 7.62, 22.86], [8.99, 6.64, 23.01], [6.64, 5.12, 23.84], [8.84, 8.83, 23.96], [5.25, 6.49, 25.2], [7.45, 7.5, 25.37], [5.11, 8.98, 26.22], [7.62, 5.28, 26.26], [6.43, 7.53, 27.61], [9.03, 6.54, 27.8], [6.41, 5.12, 28.27], [8.84, 8.9, 28.27], [2.38, 0.41, 39.36], [3.32, 6.99, 39.5], [3.32, 6.99, 36.59], [2.38, 0.41, 36.56], [2.4, 0.39, 33.66], [5.23, 1.34, 33.67], [3.19, 6.83, 30.72], [2.57, 0.34, 30.7], [4.26, 4.17, 39.36], [5.2, 1.35, 39.5], [5.2, 1.35, 36.59], [4.26, 4.17, 36.56], [4.23, 4.18, 33.76], [7.07, 5.16, 33.79], [5.28, 1.62, 30.76], [4.23, 4.2, 31.07], [8.02, 2.29, 39.36], [8.97, 8.87, 39.5], [8.97, 8.87, 36.59], [8.02, 2.29, 36.56], [8.06, 2.31, 33.66], [1.45, 3.18, 33.7], [8.94, 8.91, 30.75], [8.11, 2.5, 30.74], [0.5, 6.05, 39.36], [1.44, 3.23, 39.5], [1.44, 3.23, 36.59], [0.5, 6.05, 36.56], [0.49, 6.02, 33.67], [3.3, 7.01, 33.66], [1.55, 3.17, 30.76], [0.35, 5.86, 30.76], [6.14, 7.93, 39.36], [7.09, 5.11, 39.5], [7.09, 5.11, 36.59], [6.14, 7.93, 36.56], [6.11, 7.98, 33.68], [8.96, 8.87, 33.64], [6.92, 5.16, 31.03], [6.01, 7.96, 30.39]], "largest_force_eV_per_A": 0.068}, "notes_on_the_results": {"warnings": ["Alone, the slab of RuSi has states deep in its gap, as a face that isn't fully reconstructed does. Its bare levels, the dipole and the work may therefore be far from a real surface's, and so may the line-up where the crystals hardly bond.", "The Fermi level has reached r²SCAN's own valence band, whose carriers hold it back, so the barriers are less sure. The edges are read just behind the relaxed atoms.", "TbAs has few states at its Fermi level, which its faces, strain or doping can therefore move, and it's calculated without spin–orbit coupling. On this k-mesh its slab shows a gap of 0.26 eV, within which that level is unsure, and the standard errors allow half of it."]}, "run_times": ["structure search with the learned potential PET-MAD and D3 (200 atoms): 327 s on 16 vCPUs (AMD EPYC).", "r²SCAN+rVV10 potentials and edges of a bulk crystal in our DFT code (8 atoms): 6 s on 16 vCPUs (AMD EPYC).", "HSE06 band edges of a bulk crystal in our DFT code (8 atoms): 9 s on 16 vCPUs (AMD EPYC).", "r²SCAN+rVV10 relaxation of a slab in our DFT code, 3 runs (40 to 200 atoms): 14 to 750 s each on 16 vCPUs (AMD EPYC).", "r²SCAN+rVV10 single point of a slab in our DFT code (200 atoms): 490 s on 60 vCPUs (Intel Xeon).", "r²SCAN+rVV10 single point of a slab in our DFT code, 2 runs (40 to 160 atoms): 37 to 159 s each on 16 vCPUs (AMD EPYC, Intel Xeon)."]}